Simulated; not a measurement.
{"material": "Fm-3m PbS(111) on P-3m1 La₂O₂S(0001)", "family": "junctions of semiconductors and insulators", "design": {"substrate": "La2O2S", "film": "PbS", "fit": 1}, "method": "One abrupt interface between two stoichiometric slabs in vacuum, at 0 K, with the film strained to the substrate. Indices are on the axes of each space group's standard setting. Each crystal was relaxed beforehand in r²SCAN+rVV10 in VASP. The learned potential PET-MAD ranked its faces and endings, and with D3 chose the arrangement, and but for magnetic metals and some other magnets set the film's thinning and inner displacements and each slab's far face, which DFT holds as they are. r²SCAN+rVV10 in our DFT code (PAW, 480 eV, dipole correction) relaxed up to 6 Å on each side of the interface, and the same atoms of each slab alone, for up to three pairs of endings. The values are those of the pair with the highest work of separation less the cost of its two cuts, which is the potential's less what the bare slabs gain in DFT. Band edges are those of the unstrained bulk crystals in HSE06, plus any spin–orbit shift, lined up by the atoms' potentials in each slab's middle, and followed to the interface along any field there. The spin–orbit shifts of PbS are HSE06's own, on that build. They're how far the whole zone's edges move, against the mean potential, when the coupling is turned on. The spin–orbit shifts of La₂O₂S are from r²SCAN in VASP.", "check_against_measurements": {"summary": "The valence offsets were compared with published measurements on 103 pairs, whatever face was measured, and the conduction offsets on 40, many of them derived from measured gaps. They were 0.91 and 0.93 eV off (root mean square). Half of the valence offsets were within 0.38 eV, but 19 missed by over 1 eV, and the worst by 3.9 eV. Sorted afterwards, those with a face that is said to be made neutral by a partly filled plane, or with a warning of a field, did no better than predicting no change, and those with a gap of over 6 eV were about 1.2 eV off. The work and the dipole are unchecked. About a fifth of the library was added after this comparison: most of its magnets, ordered alloys and semimetals, every crystal of over 24 atoms, and those with Pr, Nd or a noble gas.", "properties": {"valence offset": {"bar": "missed, with a mean error in a change of 0.92 eV, against a bar of 0.35 and 1.76 for predicting no change", "least_change_taken_as_resolved": "0.95 eV"}, "conduction offset": {"bar": "missed, with a mean error in a change of 0.70 eV, against a bar of 0.35 and 1.42 for predicting no change", "least_change_taken_as_resolved": "0.95 eV"}}}, "known_limit": "Our DFT code often warns that a k-mesh, which is shifted off Γ, lacks the crystal's symmetry. For 107 bulk crystals with that warning, the HSE06 gaps were within 0.1 eV of VASP's. Its effect on the slabs is untested.", "warnings": ["Nothing tests how far the two crystals would react in time, or whether this interface could be grown. Other faces, endings or oxygen contents can give very different values."], "caution": "Some of these results are doubtful; see the notes after them.", "substrate": {"formula": "La2O2S", "space_group": "P-3m1", "lattice_lengths_A": [4.042, 4.042, 6.931], "face": "(0001)", "cells_in_the_ending": 1, "outer_planes_before_relaxing": "O, La at 0.6 Å, S at 2.6 Å", "on_the_relaxed_bare_face": "each element's outermost atom lies at a depth of 0.0 Å for O, 0.6 Å for La and 2.5 Å for S", "hse06_gap_eV": 4.08, "r2scan_rvv10_gap_without_spin_orbit_coupling_eV": 3.34, "spin_orbit_coupling_included": true, "bare_ionisation_energy_eV": 5.58, "bare_electron_affinity_eV": 1.5}, "film": {"formula": "PbS", "space_group": "Fm-3m", "lattice_lengths_A": [5.944, 5.944, 5.944], "face": "(111)", "cells_in_the_ending": 2, "outer_planes_before_relaxing": "Pb, S₂ at 1.7 Å", "on_the_relaxed_bare_face": "each element's outermost atom lies at a depth of 0.0 Å for Pb and 1.2 Å for S", "note": "The lattice lengths are the unstrained crystal's, and the bare levels the strained film's.", "hse06_gap_eV": 0.3, "r2scan_rvv10_gap_without_spin_orbit_coupling_eV": 0.59, "spin_orbit_coupling_included": true, "bare_ionisation_energy_eV": 3.9, "bare_electron_affinity_eV": 3.6}, "fit": "2 cells of PbS(111) on 2 of La₂O₂S(0001), with [10-1] along [11-20], in 28.3 Å² and 58 atoms; the film is strained by −3.8% and −3.8% in the plane and +4.7% along its normal", "values": {"valence_offset_eV": 1.72, "conduction_offset_eV": -2.06, "work_of_separation_J_per_m2": 0.38, "shortest_distance_across_A": 3.14, "interface_dipole_eV": 0.04, "alignment": "straddling (type I), with the lower conduction edge in PbS and the higher valence edge in PbS"}, "standard_errors": {}, "definitions": {"valence_offset_eV": "The film's valence edge less the substrate's.", "conduction_offset_eV": "The film's conduction edge less the substrate's.", "work_of_separation_J_per_m2": "The energy to part the interface into two relaxed slabs, with the film still strained.", "shortest_distance_across_A": "The shortest distance between an atom of the substrate and one of the film.", "interface_dipole_eV": "How far joining raises the film's levels against the substrate's, from where a common vacuum level puts them."}, "search": ["the learned potential PET-MAD, with D3's dispersion, relaxed 32 placings, and has a work of separation of 0.45 J/m² for this one", "La₂O₂S ends, before relaxing and in one cell of its face, in O, La at 0.6 Å, S at 2.6 Å", "PbS(111) is made neutral by a partly filled outer plane, and ends, before relaxing and in 2 cells of its face, in Pb, S₂ at 1.7 Å"], "other_endings": [], "bonding": "shortest distance across 3.14 Å (Pb–O, the film's atom first); contacts within 1.17 times their covalent radii and 0.7 Å of both atoms' shortest: Pb–La 10.6 per nm² at 3.55–3.62 Å", "structure": {"cell_A": [[4.042, 0.0, 0.0], [0.0, 7.002, 0.0], [0.0, 0.0, 60.48]], "symbols": "O La S La O O La S La O O La S La O O La S La O O La S La O O La S La O Pb S S Pb Pb S S Pb Pb S S Pb Pb S S Pb Pb S S Pb Pb S S Pb Pb S S Pb", "substrate_atoms": 30, "positions_from_the_learned_potential_A": [[4.04, 2.33, 7.51], [2.02, 1.16, 8.08], [4.04, 0.0, 10.04], [4.04, 2.33, 12.0], [2.02, 1.17, 12.63], [-0.0, 2.33, 14.41], [2.02, 1.17, 15.05], [0.0, 0.0, 16.99], [-0.0, 2.33, 18.93], [2.02, 1.17, 19.57], [-0.0, 2.33, 21.35], [2.02, 1.17, 21.98], [4.04, 6.99, 23.92], [4.04, 2.32, 25.81], [2.02, 1.17, 26.4], [2.02, 5.83, 7.51], [4.04, 4.66, 8.08], [2.02, 3.5, 10.04], [2.01, 5.83, 12.0], [4.04, 4.67, 12.63], [2.02, 5.83, 14.41], [4.04, 4.67, 15.05], [2.02, 3.5, 16.99], [2.02, 5.83, 18.93], [4.04, 4.67, 19.57], [2.02, 5.83, 21.35], [4.04, 4.67, 21.98], [2.02, 3.52, 23.91], [2.02, 5.88, 25.95], [4.04, 4.66, 26.49], [2.02, 0.9, 52.97], [4.04, 2.16, 51.66], [2.02, 5.82, 51.37], [4.04, 6.91, 49.71], [2.02, 3.43, 49.66], [2.01, 1.15, 47.8], [4.03, 4.55, 47.96], [2.01, 5.77, 46.07], [4.03, 2.27, 46.07], [4.03, 6.94, 44.28], [2.01, 3.44, 44.28], [4.03, 4.61, 42.48], [2.01, 1.11, 42.48], [2.01, 5.77, 40.68], [4.03, 2.27, 40.68], [2.01, 3.44, 38.89], [4.03, 6.94, 38.89], [4.03, 4.61, 37.09], [2.01, 1.11, 37.09], [4.03, 2.27, 35.3], [2.01, 5.77, 35.3], [2.01, 3.41, 33.51], [4.03, 6.97, 33.48], [2.01, 1.11, 31.79], [4.04, 4.69, 31.59], [4.03, 2.26, 29.9], [2.01, 5.77, 29.86], [2.01, 3.48, 28.57]], "relaxed_positions_A": [[4.04, 2.33, 7.51], [2.02, 1.16, 8.08], [4.04, 0.0, 10.04], [4.04, 2.33, 12.0], [2.02, 1.17, 12.63], [0.0, 2.33, 14.41], [2.02, 1.17, 15.05], [0.0, 0.0, 16.99], [0.0, 2.33, 18.93], [2.02, 1.17, 19.57], [0.0, 2.33, 21.35], [2.02, 1.17, 21.98], [4.04, 6.99, 23.93], [4.04, 2.32, 25.82], [2.02, 1.17, 26.37], [2.02, 5.83, 7.51], [4.04, 4.66, 8.08], [2.02, 3.5, 10.04], [2.01, 5.83, 12.0], [4.04, 4.67, 12.63], [2.02, 5.83, 14.41], [4.04, 4.67, 15.05], [2.02, 3.5, 16.99], [2.02, 5.83, 18.93], [4.04, 4.67, 19.57], [2.02, 5.83, 21.35], [4.04, 4.67, 21.98], [2.02, 3.52, 23.92], [2.02, 5.87, 25.93], [4.04, 4.67, 26.47], [2.02, 0.9, 52.94], [4.04, 2.16, 51.63], [2.02, 5.81, 51.34], [4.04, 6.91, 49.68], [2.02, 3.43, 49.63], [2.01, 1.14, 47.78], [4.04, 4.55, 47.94], [2.01, 5.77, 46.05], [4.03, 2.27, 46.05], [4.03, 6.94, 44.25], [2.01, 3.44, 44.25], [4.03, 4.6, 42.45], [2.01, 1.1, 42.45], [2.01, 5.77, 40.66], [4.03, 2.27, 40.66], [2.01, 3.44, 38.86], [4.03, 6.94, 38.86], [4.03, 4.6, 37.06], [2.01, 1.1, 37.06], [4.03, 2.27, 35.27], [2.01, 5.77, 35.27], [2.01, 3.42, 33.51], [4.03, 6.94, 33.45], [2.01, 1.1, 31.77], [4.03, 4.68, 31.61], [4.04, 2.22, 29.86], [2.01, 5.79, 29.9], [2.01, 3.5, 28.58]], "largest_force_eV_per_A": 0.042}, "notes_on_the_results": {"warnings": ["PbS's bare levels, and so the dipole, are those of its partly filled plane, and may be far from a real surface's. So may the line-up, where the crystals hardly bond.", "Spin–orbit coupling may close or invert PbS's gap, so its edges may be out by a few tenths of an eV.", "The comparison with measurements had no search of the whole zone, and took every spin–orbit shift from r²SCAN, so it doesn't test how the edges of PbS are found here."]}, "run_times": ["structure search with the learned potential PET-MAD and D3 (58 atoms): 107 s on 16 vCPUs (AMD EPYC).", "r²SCAN+rVV10 potentials and edges of a bulk crystal in our DFT code, 2 runs (2 to 5 atoms): 5 s each on 16 vCPUs (AMD EPYC).", "HSE06 band edges of a bulk crystal in our DFT code, 2 runs (2 to 5 atoms): 8 s each on 16 vCPUs (AMD EPYC).", "r²SCAN+rVV10 relaxation of a slab in our DFT code, 3 runs (28 to 58 atoms): 23 to 49 s each on 16 vCPUs (AMD EPYC).", "r²SCAN+rVV10 single point of a slab in our DFT code, 3 runs (28 to 58 atoms): 13 to 85 s each on 16 vCPUs (AMD EPYC, Intel Xeon).", "HSE06 band edges of La₂O₂S, at listed points and over the zone, in our DFT code (5 atoms): 16 s on 16 vCPUs (AMD EPYC).", "HSE06 band edges of PbS, at listed points and over the zone, in our DFT code (2 atoms): 9 s on 16 vCPUs (AMD EPYC).", "HSE06 band edges of PbS over the zone, without and with spin–orbit coupling, each started from r²SCAN, in our DFT code (2 atoms): 54 s on 16 vCPUs (Intel Xeon)."]}